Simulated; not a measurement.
{"material": "F-43m AlP(100) on Fdd2 Ag₂O₃(010)", "family": "junctions of semiconductors and insulators", "design": {"substrate": "Ag2O3", "film": "AlP", "fit": 1}, "method": "One abrupt interface between two stoichiometric slabs in vacuum, at 0 K, with the film strained to the substrate. Indices are on the axes of each space group's standard setting. Each crystal was relaxed beforehand in r²SCAN+rVV10 in VASP. The learned potential PET-MAD ranked its faces and endings, and with D3 chose the arrangement, and but for magnetic metals and some other magnets set the film's thinning and inner displacements and each slab's far face, which DFT holds as they are. r²SCAN+rVV10 in our DFT code (PAW, 480 eV, dipole correction) relaxed up to 6 Å on each side of the interface, and the same atoms of each slab alone, for up to three pairs of endings. The values are those of the pair with the highest work of separation less the cost of its two cuts, which is the potential's less what the bare slabs gain in DFT. Band edges are those of the unstrained bulk crystals in HSE06, plus any spin–orbit shift from r²SCAN in VASP, lined up by the atoms' potentials in each slab's middle, and followed to the interface along any field there.", "check_against_measurements": {"summary": "The valence offsets were compared with published measurements on 103 pairs, whatever face was measured, and the conduction offsets on 40, many of them derived from measured gaps. They were 0.91 and 0.93 eV off (root mean square). Half of the valence offsets were within 0.38 eV, but 19 missed by over 1 eV, and the worst by 3.9 eV. Sorted afterwards, those with a face that is said to be made neutral by a partly filled plane, or with a warning of a field, did no better than predicting no change, and those with a gap of over 6 eV were about 1.2 eV off. The work and the dipole are unchecked. About a fifth of the library was added after this comparison: most of its magnets, ordered alloys and semimetals, every crystal of over 24 atoms, and those with Pr, Nd or a noble gas.", "properties": {"valence offset": {"bar": "missed, with a mean error in a change of 0.92 eV, against a bar of 0.35 and 1.76 for predicting no change", "least_change_taken_as_resolved": "0.95 eV"}, "conduction offset": {"bar": "missed, with a mean error in a change of 0.70 eV, against a bar of 0.35 and 1.42 for predicting no change", "least_change_taken_as_resolved": "0.95 eV"}}}, "known_limit": "Our DFT code often warns that a k-mesh, which is shifted off Γ, lacks the crystal's symmetry. For 107 bulk crystals with that warning, the HSE06 gaps were within 0.1 eV of VASP's. Its effect on the slabs is untested.", "warnings": ["Nothing tests how far the two crystals would react in time, or whether this interface could be grown. Other faces, endings or oxygen contents can give very different values."], "caution": "Some of these results are doubtful; see the notes after them.", "substrate": {"formula": "Ag2O3", "space_group": "Fdd2", "lattice_lengths_A": [10.478, 12.9, 3.621], "face": "(010)", "cells_in_the_ending": 1, "outer_planes_before_relaxing": "O, Ag at 0.5 Å, O at 1.1 Å, Ag at 1.7 Å", "on_the_relaxed_bare_face": "each element's outermost atom lies at a depth of 0.0 Å for O and 0.5 Å for Ag", "hse06_gap_eV": 1.7, "r2scan_rvv10_gap_without_spin_orbit_coupling_eV": 0.71, "spin_orbit_coupling_included": true, "bare_ionisation_energy_eV": 7.61, "bare_electron_affinity_eV": 5.91}, "film": {"formula": "AlP", "space_group": "F-43m", "lattice_lengths_A": [5.464, 5.464, 5.464], "face": "(100)", "cells_in_the_ending": 2, "outer_planes_before_relaxing": "P, Al₂ at 1.4 Å, P₂ at 2.7 Å", "on_the_relaxed_bare_face": "each element's outermost atom lies at a depth of 0.0 Å for P and 0.9 Å for Al", "note": "The lattice lengths are the unstrained crystal's, and the bare levels the strained film's.", "hse06_gap_eV": 2.27, "r2scan_rvv10_gap_without_spin_orbit_coupling_eV": 1.86, "spin_orbit_coupling_included": false, "bare_ionisation_energy_eV": 6.38, "bare_electron_affinity_eV": 4.12}, "fit": "4 cells of AlP(100) on 3 of Ag₂O₃(010), with [01-1] along [103], in 56.9 Å² and 161 atoms; the film is strained by −0.6% and −4.1% in the plane and +2.3% along its normal", "values": {"valence_offset_eV": 1.01, "conduction_offset_eV": 1.58, "work_of_separation_J_per_m2": 7.43, "shortest_distance_across_A": 1.55, "interface_dipole_eV": -0.21, "alignment": "staggered (type II), with the lower conduction edge in Ag₂O₃ and the higher valence edge in AlP"}, "standard_errors": {"valence_offset_eV": 0.08, "conduction_offset_eV": 0.08, "interface_dipole_eV": 0.08}, "definitions": {"valence_offset_eV": "The film's valence edge less the substrate's.", "conduction_offset_eV": "The film's conduction edge less the substrate's.", "work_of_separation_J_per_m2": "The energy to part the interface into two relaxed slabs, with the film still strained.", "shortest_distance_across_A": "The shortest distance between an atom of the substrate and one of the film.", "interface_dipole_eV": "How far joining raises the film's levels against the substrate's, from where a common vacuum level puts them.", "standard_errors": "Rough allowances for tied endings, a field in a slab, charge in r²SCAN's bands or a semimetal's gap on the k-mesh. They aren't statistical, and leave out the method's own error."}, "search": ["the learned potential PET-MAD, with D3's dispersion, relaxed 32 placings of 2 pairs of endings, and has a work of separation of 7.82 J/m² for this one", "Ag₂O₃ ends, before relaxing and in one cell of its face, in O, Ag at 0.5 Å, O at 1.1 Å, Ag at 1.7 Å", "AlP(100) is made neutral by a partly filled outer plane, and ends, before relaxing and in 2 cells of its face, in P, Al₂ at 1.4 Å, P₂ at 2.7 Å"], "other_endings": [], "bonding": "shortest distance across 1.55 Å (P–O, the film's atom first); contacts within 1.17 times their covalent radii and 0.7 Å of both atoms' shortest: P–O 7.0 per nm² at 1.55–1.60 Å, Al–O 10.5 per nm² at 1.71–1.89 Å", "structure": {"cell_A": [[-5.431, -5.239, 0.0], [5.431, -5.239, 0.0], [0.0, 0.0, 56.0]], "symbols": "O Ag O Ag O O Ag O Ag O O Ag O Ag O O Ag O Ag O O Ag O Ag O O Ag O Ag O O Ag O Ag O O Ag O Ag O O Ag O Ag O O Ag O Ag O O Ag O Ag O O Ag O Ag O O Ag O Ag O O Ag O Ag O O Ag O Ag O O Ag O Ag O O Ag O Ag O O Ag O Ag O O Ag O Ag O O Ag O Ag O O Ag O Ag O P Al Al P P Al Al P P Al Al P P Al Al P P Al Al P P Al Al P P Al Al P P Al Al P P Al Al P P Al Al P P Al Al P P Al Al P P Al Al P P Al Al P", "substrate_atoms": 105, "positions_from_the_learned_potential_A": [[0.8, -2.61, 7.14], [-0.58, -1.3, 7.61], [-0.21, -5.21, 7.88], [0.99, -3.8, 8.7], [-1.24, -2.46, 9.29], [1.39, -5.06, 10.29], [3.62, -6.48, 10.78], [0.55, -2.62, 11.4], [-1.83, -4.02, 11.99], [3.21, -5.42, 12.45], [-1.32, -2.8, 13.55], [2.72, -6.62, 14.01], [1.47, -5.24, 14.61], [-0.9, -3.86, 15.21], [0.49, -2.44, 15.67], [-0.41, -5.06, 16.77], [0.0, -1.24, 17.23], [-1.25, -2.62, 17.83], [0.0, -4.0, 18.44], [5.02, -5.42, 18.9], [0.49, -2.8, 20.0], [-0.9, -1.38, 20.46], [-0.34, -5.24, 21.06], [0.91, -3.86, 21.66], [-1.32, -2.44, 22.12], [1.4, -5.06, 23.22], [3.61, -6.45, 23.72], [0.51, -2.64, 24.29], [-1.75, -4.08, 24.95], [3.14, -5.43, 25.5], [-1.32, -3.26, 26.75], [2.11, -7.13, 26.51], [2.09, -5.31, 29.15], [0.2, -4.18, 27.91], [0.86, -3.08, 29.94], [-1.01, -7.85, 7.14], [-2.39, -6.54, 7.61], [3.41, -5.21, 7.88], [-0.82, -9.04, 8.7], [2.38, -2.46, 9.29], [5.01, -5.06, 10.29], [-3.62, -6.48, 10.78], [-1.26, -7.86, 11.4], [1.79, -4.02, 11.99], [-4.03, -5.42, 12.45], [2.3, -2.8, 13.55], [0.91, -1.38, 14.01], [5.09, -5.24, 14.61], [2.72, -3.86, 15.21], [-1.32, -7.68, 15.67], [3.21, -5.06, 16.77], [-1.81, -6.47, 17.23], [2.37, -2.62, 17.83], [3.63, -4.0, 18.44], [-2.22, -5.42, 18.9], [-1.32, -8.04, 20.0], [-2.71, -6.62, 20.46], [3.28, -5.24, 21.06], [-0.9, -9.09, 21.66], [2.3, -2.44, 22.12], [5.02, -5.06, 23.22], [-3.65, -6.47, 23.66], [-1.27, -7.87, 24.41], [1.72, -4.07, 24.93], [-4.04, -5.47, 25.39], [1.9, -3.21, 26.73], [-0.04, -1.54, 26.37], [-1.36, -1.57, 29.16], [3.87, -4.29, 27.38], [-0.61, -8.88, 29.25], [2.61, -7.85, 7.14], [1.23, -6.54, 7.61], [-3.83, -5.21, 7.88], [-2.63, -3.8, 8.7], [0.57, -7.7, 9.29], [-2.23, -5.06, 10.29], [-0.0, -6.48, 10.78], [2.36, -7.86, 11.4], [-0.02, -9.26, 11.99], [-0.41, -5.42, 12.45], [0.49, -8.04, 13.55], [-0.9, -6.62, 14.01], [-2.15, -5.24, 14.61], [0.91, -9.09, 15.21], [2.3, -7.68, 15.67], [-4.03, -5.06, 16.77], [1.81, -6.47, 17.23], [0.56, -7.86, 17.83], [-3.62, -4.0, 18.44], [1.4, -5.42, 18.9], [2.3, -8.04, 20.0], [0.91, -6.62, 20.46], [-3.96, -5.24, 21.06], [-2.71, -3.86, 21.66], [0.49, -7.68, 22.12], [-2.22, -5.06, 23.22], [-0.01, -6.48, 23.69], [2.38, -7.84, 24.51], [0.09, -9.26, 24.88], [-0.47, -5.55, 25.44], [0.44, -8.38, 26.64], [-1.97, -6.95, 26.26], [-2.57, -5.99, 28.11], [-4.4, -4.77, 28.21], [1.8, -7.78, 29.7], [-4.57, -5.62, 48.86], [-0.13, -6.65, 47.16], [-3.52, -4.67, 47.15], [0.89, -8.28, 45.82], [-1.83, -5.66, 45.85], [-0.49, -9.58, 44.43], [-3.16, -6.98, 44.42], [-4.54, -5.66, 43.05], [-1.83, -3.04, 43.02], [-0.47, -1.74, 41.64], [-3.18, -4.35, 41.64], [0.89, -8.28, 40.25], [-1.83, -5.66, 40.25], [-0.47, -4.35, 38.85], [-3.18, -6.97, 38.85], [-4.54, -5.66, 37.45], [-1.83, -3.05, 37.45], [-0.47, -1.74, 36.05], [-3.18, -4.35, 36.05], [0.88, -8.3, 34.67], [-1.85, -5.68, 34.69], [-0.49, -9.57, 33.21], [-3.2, -6.91, 33.19], [-4.48, -5.5, 31.72], [-1.65, -2.95, 32.09], [-0.39, -7.45, 30.19], [-2.95, -4.06, 30.56], [-1.5, -5.45, 29.13], [0.86, -5.62, 48.86], [-0.13, -1.41, 47.16], [1.91, -4.67, 47.15], [0.89, -3.04, 45.82], [3.6, -5.66, 45.85], [-0.49, -4.34, 44.43], [2.27, -6.98, 44.42], [0.89, -5.66, 43.05], [-1.83, -8.28, 43.02], [-0.47, -6.97, 41.64], [2.25, -4.35, 41.64], [0.89, -3.05, 40.25], [3.61, -5.66, 40.25], [-0.47, -9.59, 38.85], [2.25, -6.97, 38.85], [0.89, -5.66, 37.45], [-1.83, -8.28, 37.45], [-0.47, -6.97, 36.05], [2.25, -4.35, 36.05], [0.92, -3.03, 34.65], [3.62, -5.64, 34.67], [-0.41, -4.45, 33.33], [2.23, -6.94, 33.3], [0.75, -5.85, 31.88], [-1.91, -8.31, 31.84], [-0.25, -1.91, 30.51], [1.91, -4.26, 30.61], [2.57, -6.74, 28.76]], "relaxed_positions_A": [[0.8, -2.61, 7.14], [-0.58, -1.3, 7.61], [-0.21, -5.21, 7.88], [0.99, -3.8, 8.7], [-1.24, -2.46, 9.29], [1.39, -5.06, 10.29], [3.62, -6.48, 10.78], [0.55, -2.62, 11.4], [-1.83, -4.02, 11.99], [3.21, -5.42, 12.45], [-1.32, -2.8, 13.55], [2.72, -6.62, 14.01], [1.47, -5.24, 14.61], [-0.9, -3.86, 15.21], [0.49, -2.44, 15.67], [-0.41, -5.06, 16.77], [0.0, -1.24, 17.23], [-1.25, -2.62, 17.83], [0.0, -4.0, 18.44], [5.02, -5.42, 18.9], [0.49, -2.8, 20.0], [-0.9, -1.38, 20.46], [-0.34, -5.24, 21.06], [0.91, -3.86, 21.66], [-1.32, -2.44, 22.12], [1.4, -5.06, 23.22], [3.63, -6.45, 23.72], [0.53, -2.65, 24.27], [-1.76, -4.09, 24.95], [3.14, -5.46, 25.55], [-1.34, -3.26, 26.74], [2.05, -7.08, 26.44], [2.06, -5.3, 29.13], [0.16, -4.26, 27.88], [0.82, -3.07, 29.87], [-1.01, -7.85, 7.14], [-2.39, -6.54, 7.61], [3.41, -5.21, 7.88], [-0.82, -9.04, 8.7], [2.38, -2.46, 9.29], [5.01, -5.06, 10.29], [-3.62, -6.48, 10.78], [-1.26, -7.86, 11.4], [1.79, -4.02, 11.99], [-4.03, -5.42, 12.45], [2.3, -2.8, 13.55], [0.91, -1.38, 14.01], [5.09, -5.24, 14.61], [2.72, -3.86, 15.21], [-1.32, -7.68, 15.67], [3.21, -5.06, 16.77], [-1.81, -6.47, 17.23], [2.37, -2.62, 17.83], [3.63, -4.0, 18.44], [-2.22, -5.42, 18.9], [-1.32, -8.04, 20.0], [-2.71, -6.62, 20.46], [3.28, -5.24, 21.06], [-0.9, -9.09, 21.66], [2.3, -2.44, 22.12], [5.02, -5.06, 23.22], [-3.63, -6.48, 23.67], [-1.23, -7.87, 24.43], [1.71, -4.09, 24.94], [-4.04, -5.49, 25.39], [1.86, -3.27, 26.73], [-0.04, -1.55, 26.4], [-1.4, -1.58, 29.1], [3.85, -4.25, 27.42], [-0.6, -8.91, 29.26], [2.61, -7.85, 7.14], [1.23, -6.54, 7.61], [-3.83, -5.21, 7.88], [-2.63, -3.8, 8.7], [0.57, -7.7, 9.29], [-2.23, -5.06, 10.29], [-0.0, -6.48, 10.78], [2.36, -7.86, 11.4], [-0.02, -9.26, 11.99], [-0.41, -5.42, 12.45], [0.49, -8.04, 13.55], [-0.9, -6.62, 14.01], [-2.15, -5.24, 14.61], [0.91, -9.09, 15.21], [2.3, -7.68, 15.67], [-4.03, -5.06, 16.77], [1.81, -6.47, 17.23], [0.56, -7.86, 17.83], [-3.62, -4.0, 18.44], [1.4, -5.42, 18.9], [2.3, -8.04, 20.0], [0.91, -6.62, 20.46], [-3.96, -5.24, 21.06], [-2.71, -3.86, 21.66], [0.49, -7.68, 22.12], [-2.22, -5.06, 23.22], [-0.0, -6.47, 23.69], [2.36, -7.84, 24.48], [0.1, -9.28, 24.89], [-0.48, -5.54, 25.44], [0.53, -8.41, 26.67], [-2.01, -6.95, 26.28], [-2.64, -6.1, 28.19], [-4.43, -4.83, 28.22], [1.77, -7.77, 29.68], [-4.58, -5.58, 48.87], [-0.14, -6.61, 47.16], [-3.53, -4.63, 47.16], [0.88, -8.24, 45.82], [-1.84, -5.62, 45.86], [-0.5, -9.54, 44.44], [-3.17, -6.94, 44.43], [-4.55, -5.62, 43.06], [-1.84, -3.0, 43.03], [-0.48, -1.7, 41.65], [-3.19, -4.32, 41.65], [0.88, -8.24, 40.25], [-1.84, -5.63, 40.25], [-0.48, -4.32, 38.86], [-3.19, -6.94, 38.86], [-4.55, -5.63, 37.46], [-1.84, -3.01, 37.46], [-0.48, -1.7, 36.06], [-3.19, -4.32, 36.06], [0.87, -8.26, 34.66], [-1.87, -5.65, 34.69], [-0.5, -9.53, 33.19], [-3.21, -6.88, 33.18], [-4.49, -5.47, 31.69], [-1.66, -2.9, 32.07], [-0.35, -7.47, 30.18], [-2.94, -4.04, 30.55], [-1.53, -5.5, 29.14], [0.85, -5.58, 48.87], [-0.14, -1.37, 47.16], [1.9, -4.63, 47.16], [0.88, -3.0, 45.82], [3.59, -5.62, 45.86], [-0.5, -4.3, 44.44], [2.26, -6.94, 44.43], [0.88, -5.62, 43.06], [-1.84, -8.24, 43.03], [-0.48, -6.94, 41.65], [2.24, -4.32, 41.65], [0.88, -3.01, 40.25], [3.6, -5.63, 40.25], [-0.48, -9.55, 38.86], [2.24, -6.94, 38.86], [0.88, -5.63, 37.46], [-1.84, -8.24, 37.46], [-0.48, -6.94, 36.06], [2.24, -4.32, 36.06], [0.91, -2.99, 34.65], [3.62, -5.6, 34.67], [-0.43, -4.42, 33.33], [2.22, -6.9, 33.3], [0.72, -5.84, 31.86], [-1.93, -8.28, 31.81], [-0.26, -1.88, 30.46], [1.88, -4.23, 30.59], [2.53, -6.72, 28.73]], "largest_force_eV_per_A": 0.043}, "notes_on_the_results": {"warnings": ["The slab of Ag₂O₃ carries a field, by which its levels are put 0.22 eV lower at the interface than in its middle. The values are less sure for that.", "The slab of AlP carries a field, by which its levels are put 0.47 eV higher at the interface than in its middle. The values are less sure for that.", "Alone, the slab of AlP has states deep in its gap, as a face that isn't fully reconstructed does. Its bare levels, the dipole and the work may therefore be far from a real surface's, and so may the line-up where the crystals hardly bond.", "The joined cell has next to no gap in r²SCAN, so the offsets depend on how the states there are filled.", "The joined cell has rearranged, moving an atom of O in Ag₂O₃ by 2.5 Å and an atom of P in AlP by 1.6 Å, and another search could end elsewhere.", "The crystals have begun to react or mix, and the values include that. These atoms have lost at least half of their shortest bonds to their own crystal, and are bonded to the other: 3 O of Ag₂O₃ (from Ag to P), 1 O of Ag₂O₃ (from Ag to Al) and 1 P of AlP (from Al to O).", "Alone, the slab of AlP has rearranged, moving an atom of Al by 1.7 Å. Its bare levels are that slab's, and the work is measured against it."]}, "run_times": ["structure search with the learned potential PET-MAD and D3 (161 atoms): 489 s on 16 vCPUs (AMD EPYC).", "r²SCAN+rVV10 potentials and edges of a bulk crystal in our DFT code, 2 runs (2 to 10 atoms): 10 to 12 s each on 16 vCPUs (AMD EPYC, Intel Xeon).", "HSE06 band edges of a bulk crystal in our DFT code, 2 runs (2 to 10 atoms): 4 to 29 s each on 16 vCPUs (AMD EPYC, Intel Xeon).", "r²SCAN+rVV10 relaxation of a slab in our DFT code, 3 runs (56 to 161 atoms): 54 to 207 s each on 16 vCPUs (AMD EPYC, Intel Xeon).", "r²SCAN+rVV10 single point of a slab in our DFT code, 3 runs (56 to 161 atoms): 19 to 232 s each on 16 vCPUs (AMD EPYC)."]}